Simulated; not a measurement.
{"material": "P4/ncc Sr₃SiO₅(101) on P-4m2 CdZnTe₂(100) [zincblende (110)]", "family": "junctions of semiconductors and insulators", "design": {"substrate": "CdZnTe2", "film": "Sr3SiO5", "fit": 1}, "method": "One abrupt interface between two stoichiometric slabs in vacuum, at 0 K, with the film strained to the substrate. Indices are on the axes of each space group's standard setting. Each crystal was relaxed beforehand in r²SCAN+rVV10 in VASP. The learned potential PET-MAD ranked its faces and endings, and with D3 chose the arrangement, and but for magnetic metals and some other magnets set the film's thinning and inner displacements and each slab's far face, which DFT holds as they are. r²SCAN+rVV10 in our DFT code (PAW, 480 eV, dipole correction) relaxed up to 6 Å on each side of the interface, and the same atoms of each slab alone, for up to three pairs of endings. The values are those of the pair with the highest work of separation less the cost of its two cuts, which is the potential's less what the bare slabs gain in DFT. Band edges are those of the unstrained bulk crystals in HSE06, plus any spin–orbit shift from r²SCAN in VASP, lined up by the atoms' potentials in each slab's middle, and followed to the interface along any field there.", "check_against_measurements": {"summary": "The valence offsets were compared with published measurements on 103 pairs, whatever face was measured, and the conduction offsets on 40, many of them derived from measured gaps. They were 0.91 and 0.93 eV off (root mean square). Half of the valence offsets were within 0.38 eV, but 19 missed by over 1 eV, and the worst by 3.9 eV. Sorted afterwards, those with a face that is said to be made neutral by a partly filled plane, or with a warning of a field, did no better than predicting no change, and those with a gap of over 6 eV were about 1.2 eV off. The work and the dipole are unchecked. About a fifth of the library was added after this comparison: most of its magnets, ordered alloys and semimetals, every crystal of over 24 atoms, and those with Pr, Nd or a noble gas.", "properties": {"valence offset": {"bar": "missed, with a mean error in a change of 0.92 eV, against a bar of 0.35 and 1.76 for predicting no change", "least_change_taken_as_resolved": "0.95 eV"}, "conduction offset": {"bar": "missed, with a mean error in a change of 0.70 eV, against a bar of 0.35 and 1.42 for predicting no change", "least_change_taken_as_resolved": "0.95 eV"}}}, "warnings": ["Under this face, CdZnTe₂'s ordered cell has planes with unlike shares of Cd and Zn, where a random alloy's are alike. So its bare levels and the values belong to this ordering and ending, and needn't be the alloy's.", "CdZnTe₂ is a small ordered cell, which stands for a crystal whose mixed atoms are usually disordered. Its gap and band edges may differ from a random one's by a few tenths of an eV.", "Only those faces of Sr₃SiO₅ that have small cells were tried, so it may have one of lower energy.", "Nothing tests how far the two crystals would react in time, or whether this interface could be grown. Other faces, endings or oxygen contents can give very different values."], "caution": "Some of these results are doubtful; see the notes after them.", "substrate": {"formula": "CdZnTe2", "space_group": "P-4m2", "lattice_lengths_A": [4.431, 4.431, 6.381], "face": "(100)", "cells_in_the_ending": 1, "outer_planes_before_relaxing": "CdTe, ZnTe at 2.2 Å", "on_the_relaxed_bare_face": "each element's outermost atom lies at a depth of 0.0 Å for Te, 0.7 Å for Cd and 2.3 Å for Zn", "hse06_gap_eV": 1.53, "r2scan_rvv10_gap_without_spin_orbit_coupling_eV": 1.36, "spin_orbit_coupling_included": true, "bare_ionisation_energy_eV": 5.32, "bare_electron_affinity_eV": 3.79}, "film": {"formula": "Sr3SiO5", "space_group": "P4/ncc", "lattice_lengths_A": [6.902, 6.902, 10.787], "face": "(101)", "cells_in_the_ending": 1, "outer_planes_before_relaxing": "O₃, Sr₂O at 1.1 Å, Sr₂Si₂O₂ at 1.4 Å, Sr₂O at 1.8 Å (the cut goes through a plane of O₄, and leaves it partly filled, with O₃)", "on_the_relaxed_bare_face": "each element's outermost atom lies at a depth of 0.0 Å for O, 0.5 Å for Sr and 1.1 Å for Si", "note": "The lattice lengths are the unstrained crystal's, and the bare levels the strained film's.", "hse06_gap_eV": 5.61, "r2scan_rvv10_gap_without_spin_orbit_coupling_eV": 4.64, "spin_orbit_coupling_included": true, "bare_ionisation_energy_eV": 5.97, "bare_electron_affinity_eV": 0.36}, "fit": "2 cells of Sr₃SiO₅(101) on 6 of CdZnTe₂(100), with [10-1] along [001], in 169.6 Å² and 372 atoms; the film is strained by −0.4% and −3.7% in the plane and +1.2% along its normal", "values": {"valence_offset_eV": -1.96, "conduction_offset_eV": 2.12, "work_of_separation_J_per_m2": 0.71, "shortest_distance_across_A": 2.14, "interface_dipole_eV": -1.31, "alignment": "straddling (type I), with the lower conduction edge in CdZnTe₂ and the higher valence edge in CdZnTe₂"}, "standard_errors": {"work_of_separation_J_per_m2": 0.03, "valence_offset_eV": 0.24, "conduction_offset_eV": 0.24, "interface_dipole_eV": 0.19, "shortest_distance_across_A": 0.16}, "definitions": {"valence_offset_eV": "The film's valence edge less the substrate's.", "conduction_offset_eV": "The film's conduction edge less the substrate's.", "work_of_separation_J_per_m2": "The energy to part the interface into two relaxed slabs, with the film still strained.", "shortest_distance_across_A": "The shortest distance between an atom of the substrate and one of the film.", "interface_dipole_eV": "How far joining raises the film's levels against the substrate's, from where a common vacuum level puts them.", "standard_errors": "Rough allowances for tied endings, a field in a slab, charge in r²SCAN's bands or a semimetal's gap on the k-mesh. They aren't statistical, and leave out the method's own error."}, "search": ["the learned potential PET-MAD, with D3's dispersion, relaxed 64 placings of 4 pairs of endings, and has a work of separation of 0.76 J/m² for this one", "CdZnTe₂ ends, before relaxing and in one cell of its face, in CdTe, ZnTe at 2.2 Å", "Sr₃SiO₅ ends, before relaxing and in one cell of its face, in O₃, Sr₂O at 1.1 Å, Sr₂Si₂O₂ at 1.4 Å, Sr₂O at 1.8 Å (the cut goes through a plane of O₄, and leaves it partly filled, with O₃)", "CdZnTe₂'s indices are on its ordered cell's axes, and its (100) is the (110) face of its parent zincblende"], "other_endings": ["in the same DFT with CdZnTe₂ ending in ZnTe, CdTe at 2.2 Å, which ranks 0.05 J/m² behind: valence offset −1.49 eV, conduction offset +2.60 eV, dipole −0.94 eV and work of separation 0.65 J/m², with a bare ionisation energy of 5.42 eV for CdZnTe₂ and O–Zn nearest across (its joined cell's furthest atom, of Zn, moved 1.10 Å; less sure, for a rearranged bare slab)", "in the same DFT with CdZnTe₂ ending in ZnTe, CdTe at 2.2 Å and Sr₃SiO₅ ending in O₂, O at 0.5 Å, Sr₂O at 1.2 Å, Sr₂Si₂O₂ at 1.6 Å (the cut goes through a plane of O₄, and leaves it partly filled, with O₂), which ranks 0.07 J/m² behind: valence offset −1.52 eV, conduction offset +2.56 eV, dipole −0.96 eV and work of separation 0.68 J/m², with a bare ionisation energy of 5.42 eV for CdZnTe₂, a bare ionisation energy of 5.98 eV for Sr₃SiO₅ and O–Zn nearest across (its joined cell's furthest atom, of Zn, moved 1.12 Å)", "another pair of endings ties with the first, in this ranking or in the potential's alone, so its values could have come first"], "bonding": "shortest distance across 2.14 Å (O–Cd, the film's atom first); contacts within 1.17 times their covalent radii and 0.7 Å of both atoms' shortest: O–Cd 2.9 per nm² at 2.14–2.38 Å, Sr–Te 7.1 per nm² at 3.27–3.79 Å", "structure": {"cell_A": [[0.0, 12.761, 0.0], [-13.292, 0.0, 0.0], [0.0, 0.0, 56.0]], "symbols": "Zn Te Cd Te Zn Te Cd Te Zn Te Cd Te Zn Te Cd Te Zn Te Cd Te Zn Te Cd Te Zn Te Cd Te Zn Te Cd Te Zn Te Cd Te Zn Te Cd Te Zn Te Cd Te Zn Te Cd Te Zn Te Cd Te Zn Te Cd Te Zn Te Cd Te Zn Te Cd Te Zn Te Cd Te Zn Te Cd Te Zn Te Cd Te Zn Te Cd Te Zn Te Cd Te Zn Te Cd Te Zn Te Cd Te Zn Te Cd Te Zn Te Cd Te Zn Te Cd Te Zn Te Cd Te Zn Te Cd Te Zn Te Cd Te Zn Te Cd Te O O O Sr Sr O O Sr Si Si Sr O O Sr Sr O O O O O O Sr Sr O O Sr Si Si Sr O O Sr Sr O O O O O O Sr Sr O O Sr Si Si Sr O O Sr Sr O O O O O O Sr Sr O O Sr Si Si Sr O O Sr Sr O O O O O O Sr Sr O O Sr Si Si Sr O O Sr Sr O O O O O O Sr Sr O O Sr Si Si Sr O O Sr Sr O O O O O O Sr Sr O O Sr Si Si Sr O O Sr Sr O O O O O O Sr Sr O O Sr Si Si Sr O O Sr Sr O O O O O O Sr Sr O O Sr Si Si Sr O O Sr Sr O O O O O O Sr Sr O O Sr Si Si Sr O O Sr Sr O O O O O O Sr Sr O O Sr Si Si Sr O O Sr Sr O O O O O O Sr Sr O O Sr Si Si Sr O O Sr Sr O O O O O O Sr Sr O O Sr Si Si Sr O O Sr Sr O O O O O O Sr Sr O O Sr Si Si Sr O O Sr Sr O O O", "substrate_atoms": 120, "positions_from_the_learned_potential_A": [[-6.65, 2.78, 7.87], [-8.86, 1.64, 7.08], [-8.86, 0.09, 9.42], [-6.65, 4.72, 9.59], [-6.65, 3.19, 11.75], [-8.86, 1.73, 11.75], [-8.86, 0.0, 13.96], [-6.65, 4.65, 13.96], [-6.65, 3.19, 16.18], [-8.86, 1.73, 16.18], [-8.86, 0.0, 18.39], [-6.65, 4.65, 18.39], [-6.65, 3.19, 20.61], [-8.86, 1.73, 20.61], [-8.82, 0.09, 22.9], [-6.65, 4.73, 22.75], [-6.64, 3.35, 24.97], [-8.81, 1.86, 25.13], [-8.05, 12.7, 27.01], [-6.68, 4.79, 27.18], [-6.65, 9.16, 7.87], [-8.86, 8.03, 7.08], [-8.86, 6.47, 9.42], [-6.65, 11.1, 9.59], [-6.65, 9.57, 11.75], [-8.86, 8.11, 11.75], [-8.86, 6.38, 13.96], [-6.65, 11.03, 13.96], [-6.65, 9.57, 16.18], [-8.86, 8.11, 16.18], [-8.86, 6.38, 18.39], [-6.65, 11.03, 18.39], [-6.65, 9.57, 20.61], [-8.86, 8.11, 20.61], [-8.94, 6.37, 22.82], [-6.67, 11.0, 22.85], [-6.7, 9.38, 24.96], [-8.96, 8.0, 25.09], [-9.21, 6.17, 27.24], [-6.57, 10.4, 27.35], [-2.22, 2.78, 7.87], [-4.43, 1.64, 7.08], [-4.43, 0.09, 9.42], [-2.22, 4.72, 9.59], [-2.22, 3.19, 11.75], [-4.43, 1.73, 11.75], [-4.43, 0.0, 13.96], [-2.22, 4.65, 13.96], [-2.22, 3.19, 16.18], [-4.43, 1.73, 16.18], [-4.43, 0.0, 18.39], [-2.22, 4.65, 18.39], [-2.22, 3.19, 20.61], [-4.43, 1.73, 20.61], [-4.48, 0.02, 22.82], [-2.15, 4.68, 22.76], [-2.11, 3.24, 24.95], [-4.43, 1.85, 25.0], [-4.74, 12.29, 26.49], [-2.04, 4.63, 27.1], [-2.22, 9.16, 7.87], [-4.43, 8.03, 7.08], [-4.43, 6.47, 9.42], [-2.22, 11.1, 9.59], [-2.22, 9.57, 11.75], [-4.43, 8.11, 11.75], [-4.43, 6.38, 13.96], [-2.22, 11.03, 13.96], [-2.22, 9.57, 16.18], [-4.43, 8.11, 16.18], [-4.43, 6.38, 18.39], [-2.22, 11.03, 18.39], [-2.22, 9.57, 20.61], [-4.43, 8.11, 20.61], [-4.38, 6.35, 22.78], [-2.25, 11.06, 22.8], [-2.2, 9.57, 24.98], [-4.38, 8.06, 24.98], [-4.28, 6.26, 27.06], [-2.32, 10.95, 27.26], [-11.08, 2.78, 7.87], [-0.0, 1.64, 7.08], [-13.29, 0.09, 9.42], [-11.08, 4.72, 9.59], [-11.08, 3.19, 11.75], [0.0, 1.73, 11.75], [0.0, 0.0, 13.96], [-11.08, 4.65, 13.96], [-11.08, 3.19, 16.18], [0.0, 1.73, 16.18], [0.0, 0.0, 18.39], [-11.08, 4.65, 18.39], [-11.08, 3.19, 20.61], [0.0, 1.73, 20.61], [-13.28, 12.72, 22.79], [-11.1, 4.57, 22.9], [-11.21, 3.11, 25.15], [-0.06, 1.59, 25.05], [-0.0, 12.55, 27.21], [-11.41, 4.41, 27.43], [-11.08, 9.16, 7.87], [-0.0, 8.03, 7.08], [-13.29, 6.47, 9.42], [-11.08, 11.1, 9.59], [-11.08, 9.57, 11.75], [0.0, 8.11, 11.75], [0.0, 6.38, 13.96], [-11.08, 11.03, 13.96], [-11.08, 9.57, 16.18], [0.0, 8.11, 16.18], [0.0, 6.38, 18.39], [-11.08, 11.03, 18.39], [-11.08, 9.57, 20.61], [0.0, 8.11, 20.61], [-13.23, 6.42, 22.87], [-11.01, 11.09, 22.76], [-10.96, 9.75, 25.03], [-13.2, 8.27, 24.99], [-13.27, 6.84, 27.35], [-10.72, 11.4, 27.09], [-7.61, 11.87, 48.78], [-2.89, 9.03, 48.92], [-4.26, 4.42, 48.71], [-4.03, 1.93, 48.14], [-7.51, 8.25, 48.46], [-8.67, 6.03, 48.1], [-5.16, 12.56, 48.03], [-6.41, 4.77, 47.59], [-2.95, 4.73, 47.8], [-6.36, 11.42, 47.86], [-3.1, 11.04, 47.92], [-8.63, 3.38, 47.81], [-5.75, 9.91, 47.86], [-4.1, 7.7, 47.57], [-7.49, 1.25, 47.37], [-6.91, 11.71, 46.33], [-6.19, 6.89, 46.62], [-3.52, 5.01, 46.27], [-5.52, 2.63, 46.35], [-2.87, 0.93, 46.29], [-8.42, 8.95, 46.09], [-4.97, 0.03, 45.29], [-8.32, 6.48, 45.3], [-3.66, 10.71, 45.32], [-7.18, 4.27, 45.09], [-6.16, 9.44, 45.09], [-6.21, 2.98, 44.9], [-2.85, 9.35, 44.94], [-2.84, 3.03, 44.83], [-3.88, 8.09, 44.88], [-7.02, 1.63, 44.52], [-4.97, 5.96, 44.53], [-8.31, 12.26, 44.48], [-5.18, 3.42, 43.71], [-6.2, 11.42, 43.58], [-8.79, 9.64, 43.48], [-6.93, 7.26, 43.4], [-2.88, 5.47, 43.3], [-3.9, 0.71, 43.17], [-4.09, 10.97, 42.35], [-7.41, 4.58, 42.36], [-8.77, 2.54, 42.33], [-5.17, 8.78, 42.07], [-6.2, 1.1, 42.0], [-2.87, 1.14, 41.97], [-6.19, 7.52, 41.97], [-2.88, 7.56, 41.93], [-8.49, 12.64, 41.87], [-5.45, 6.12, 41.61], [-4.09, 4.08, 41.58], [-7.41, 10.45, 41.59], [-7.22, 7.95, 40.77], [-6.2, 3.19, 40.64], [-3.61, 1.4, 40.54], [-5.47, 11.78, 40.45], [-2.87, 10.0, 40.36], [-8.5, 5.24, 40.22], [-4.99, 9.1, 39.42], [-8.31, 2.73, 39.41], [-3.63, 7.06, 39.39], [-7.24, 0.54, 39.12], [-6.19, 5.63, 39.07], [-6.21, 12.05, 39.02], [-2.88, 5.66, 39.03], [-2.88, 12.08, 38.99], [-3.91, 4.4, 38.93], [-6.95, 10.65, 38.66], [-4.99, 2.22, 38.65], [-8.31, 8.61, 38.64], [-5.18, 12.48, 37.83], [-6.2, 7.71, 37.69], [-8.79, 5.93, 37.6], [-6.93, 3.55, 37.51], [-2.88, 1.76, 37.42], [-3.9, 9.76, 37.28], [-4.09, 7.26, 36.46], [-7.41, 0.87, 36.48], [-8.77, 11.59, 36.45], [-5.17, 5.07, 36.18], [-6.2, 10.16, 36.12], [-2.87, 10.19, 36.09], [-6.19, 3.81, 36.09], [-2.88, 3.85, 36.05], [-8.49, 8.93, 35.99], [-5.45, 2.41, 35.73], [-4.09, 0.38, 35.7], [-7.41, 6.75, 35.71], [-7.22, 4.24, 34.89], [-6.2, 12.24, 34.75], [-3.61, 10.46, 34.66], [-5.47, 8.07, 34.57], [-2.9, 6.22, 34.56], [-8.5, 1.59, 34.28], [-5.03, 5.4, 33.6], [-8.32, 11.78, 33.54], [-3.76, 3.3, 33.46], [-7.25, 9.61, 33.25], [-6.17, 1.95, 33.16], [-6.23, 8.34, 33.16], [-2.93, 1.98, 33.04], [-2.91, 8.33, 33.13], [-3.88, 0.66, 32.91], [-6.99, 6.92, 32.9], [-5.02, 11.24, 32.73], [-8.34, 4.91, 32.78], [-5.22, 8.73, 31.94], [-6.21, 4.06, 31.67], [-8.89, 2.28, 31.64], [-6.96, 12.71, 31.75], [-2.86, 10.82, 31.44], [-3.8, 6.0, 31.67], [-4.18, 3.73, 30.51], [-7.46, 9.96, 30.6], [-8.74, 7.88, 30.88], [-5.35, 1.56, 30.25], [-6.31, 6.64, 30.33], [-2.92, 6.52, 30.38], [-6.3, 0.22, 30.26], [-3.07, 0.12, 30.33], [-8.53, 5.24, 30.2], [-5.36, 11.66, 30.06], [-4.22, 9.37, 29.62], [-7.43, 3.05, 29.82], [-7.58, 0.51, 29.26], [-6.35, 8.57, 29.1], [-4.03, 6.69, 29.21], [-0.96, 11.87, 48.78], [-9.54, 9.03, 48.92], [-10.91, 4.42, 48.71], [-10.68, 1.93, 48.14], [-0.87, 8.25, 48.46], [-2.03, 6.03, 48.1], [-11.81, 12.56, 48.03], [-13.06, 4.77, 47.59], [-9.6, 4.73, 47.8], [-13.0, 11.42, 47.86], [-9.75, 11.04, 47.92], [-1.98, 3.38, 47.81], [-12.4, 9.91, 47.86], [-10.75, 7.7, 47.57], [-0.84, 1.25, 47.37], [-0.27, 11.71, 46.33], [-12.84, 6.89, 46.62], [-10.16, 5.01, 46.27], [-12.16, 2.63, 46.35], [-9.51, 0.93, 46.29], [-1.78, 8.95, 46.09], [-11.62, 0.03, 45.29], [-1.68, 6.48, 45.3], [-10.31, 10.71, 45.32], [-0.54, 4.27, 45.09], [-12.81, 9.44, 45.09], [-12.85, 2.98, 44.9], [-9.5, 9.35, 44.94], [-9.49, 3.03, 44.83], [-10.53, 8.09, 44.88], [-0.37, 1.63, 44.52], [-11.61, 5.96, 44.53], [-1.67, 12.26, 44.48], [-11.82, 3.42, 43.71], [-12.84, 11.42, 43.58], [-2.14, 9.64, 43.48], [-0.29, 7.26, 43.4], [-9.53, 5.47, 43.3], [-10.55, 0.71, 43.17], [-10.74, 10.97, 42.35], [-0.77, 4.58, 42.36], [-2.13, 2.54, 42.33], [-11.81, 8.78, 42.07], [-12.85, 1.1, 42.0], [-9.52, 1.14, 41.97], [-12.84, 7.52, 41.97], [-9.52, 7.56, 41.93], [-1.84, 12.64, 41.87], [-12.09, 6.12, 41.61], [-10.74, 4.08, 41.58], [-0.77, 10.45, 41.59], [-0.58, 7.95, 40.77], [-12.85, 3.19, 40.64], [-10.26, 1.4, 40.54], [-12.11, 11.78, 40.45], [-9.52, 10.0, 40.36], [-1.86, 5.24, 40.22], [-11.63, 9.1, 39.42], [-1.67, 2.73, 39.41], [-10.28, 7.06, 39.39], [-0.59, 0.54, 39.12], [-12.84, 5.63, 39.07], [-12.85, 12.05, 39.02], [-9.53, 5.66, 39.03], [-9.52, 12.08, 38.99], [-10.56, 4.4, 38.93], [-0.3, 10.65, 38.66], [-11.63, 2.22, 38.65], [-1.66, 8.61, 38.64], [-11.82, 12.48, 37.83], [-12.84, 7.71, 37.69], [-2.14, 5.93, 37.6], [-0.29, 3.55, 37.51], [-9.53, 1.76, 37.42], [-10.55, 9.76, 37.28], [-10.74, 7.26, 36.46], [-0.77, 0.87, 36.48], [-2.13, 11.59, 36.45], [-11.81, 5.07, 36.18], [-12.85, 10.16, 36.12], [-9.52, 10.19, 36.09], [-12.84, 3.81, 36.09], [-9.52, 3.85, 36.05], [-1.84, 8.93, 35.99], [-12.09, 2.41, 35.73], [-10.74, 0.38, 35.7], [-0.77, 6.75, 35.71], [-0.58, 4.24, 34.89], [-12.85, 12.24, 34.75], [-10.26, 10.46, 34.66], [-12.11, 8.07, 34.57], [-9.55, 6.23, 34.53], [-1.86, 1.6, 34.22], [-11.67, 5.41, 33.62], [-1.69, 11.78, 33.52], [-10.38, 3.31, 33.45], [-0.6, 9.63, 33.25], [-12.82, 1.96, 33.2], [-12.9, 8.35, 33.17], [-9.56, 1.95, 33.1], [-9.56, 8.36, 33.16], [-10.52, 0.64, 32.99], [-0.41, 6.95, 32.92], [-11.72, 11.22, 32.76], [-1.74, 4.88, 32.79], [-11.91, 8.67, 31.91], [-12.85, 4.09, 31.7], [-2.3, 2.36, 31.56], [-0.38, 0.07, 31.82], [-9.58, 10.78, 31.47], [-10.53, 6.02, 31.56], [-10.78, 3.64, 30.67], [-0.87, 9.87, 30.35], [-2.25, 7.94, 30.71], [-11.92, 1.5, 30.4], [-12.88, 6.53, 30.55], [-9.51, 6.55, 30.38], [-12.94, 0.22, 30.37], [-9.78, 0.08, 30.38], [-1.83, 5.31, 30.23], [-12.16, 11.57, 30.17], [-10.89, 9.32, 29.63], [-0.69, 3.11, 29.75], [-0.79, 0.58, 29.24], [-13.01, 8.25, 28.96], [-10.32, 6.96, 29.05]], "relaxed_positions_A": [[-6.65, 2.78, 7.87], [-8.86, 1.64, 7.08], [-8.86, 0.09, 9.42], [-6.65, 4.72, 9.59], [-6.65, 3.19, 11.75], [-8.86, 1.73, 11.75], [-8.86, 0.0, 13.96], [-6.65, 4.65, 13.96], [-6.65, 3.19, 16.18], [-8.86, 1.73, 16.18], [-8.86, 0.0, 18.39], [-6.65, 4.65, 18.39], [-6.65, 3.19, 20.61], [-8.86, 1.73, 20.61], [-8.84, 0.09, 22.9], [-6.65, 4.73, 22.75], [-6.66, 3.35, 24.98], [-8.84, 1.88, 25.09], [-8.23, 12.78, 27.04], [-6.71, 4.78, 27.19], [-6.65, 9.16, 7.87], [-8.86, 8.03, 7.08], [-8.86, 6.47, 9.42], [-6.65, 11.1, 9.59], [-6.65, 9.57, 11.75], [-8.86, 8.11, 11.75], [-8.86, 6.38, 13.96], [-6.65, 11.03, 13.96], [-6.65, 9.57, 16.18], [-8.86, 8.11, 16.18], [-8.86, 6.38, 18.39], [-6.65, 11.03, 18.39], [-6.65, 9.57, 20.61], [-8.86, 8.11, 20.61], [-8.93, 6.39, 22.85], [-6.67, 11.04, 22.8], [-6.71, 9.43, 24.9], [-8.95, 8.02, 25.13], [-9.22, 6.16, 27.28], [-6.55, 10.66, 27.15], [-2.22, 2.78, 7.87], [-4.43, 1.64, 7.08], [-4.43, 0.09, 9.42], [-2.22, 4.72, 9.59], [-2.22, 3.19, 11.75], [-4.43, 1.73, 11.75], [-4.43, 0.0, 13.96], [-2.22, 4.65, 13.96], [-2.22, 3.19, 16.18], [-4.43, 1.73, 16.18], [-4.43, 0.0, 18.39], [-2.22, 4.65, 18.39], [-2.22, 3.19, 20.61], [-4.43, 1.73, 20.61], [-4.48, 0.05, 22.85], [-2.16, 4.69, 22.75], [-2.1, 3.28, 24.96], [-4.41, 1.88, 25.04], [-4.5, 12.32, 26.5], [-2.06, 4.68, 27.11], [-2.22, 9.16, 7.87], [-4.43, 8.03, 7.08], [-4.43, 6.47, 9.42], [-2.22, 11.1, 9.59], [-2.22, 9.57, 11.75], [-4.43, 8.11, 11.75], [-4.43, 6.38, 13.96], [-2.22, 11.03, 13.96], [-2.22, 9.57, 16.18], [-4.43, 8.11, 16.18], [-4.43, 6.38, 18.39], [-2.22, 11.03, 18.39], [-2.22, 9.57, 20.61], [-4.43, 8.11, 20.61], [-4.38, 6.36, 22.8], [-2.26, 11.07, 22.8], [-2.2, 9.54, 24.95], [-4.4, 8.08, 25.0], [-4.34, 6.28, 27.11], [-2.23, 10.87, 27.27], [-11.08, 2.78, 7.87], [-0.0, 1.64, 7.08], [-13.29, 0.09, 9.42], [-11.08, 4.72, 9.59], [-11.08, 3.19, 11.75], [0.0, 1.73, 11.75], [0.0, 0.0, 13.96], [-11.08, 4.65, 13.96], [-11.08, 3.19, 16.18], [0.0, 1.73, 16.18], [0.0, 0.0, 18.39], [-11.08, 4.65, 18.39], [-11.08, 3.19, 20.61], [0.0, 1.73, 20.61], [-13.29, 12.72, 22.79], [-11.09, 4.59, 22.88], [-11.24, 3.14, 25.14], [-0.08, 1.6, 25.06], [-0.01, 12.59, 27.24], [-11.43, 4.4, 27.44], [-11.08, 9.16, 7.87], [-0.0, 8.03, 7.08], [-13.29, 6.47, 9.42], [-11.08, 11.1, 9.59], [-11.08, 9.57, 11.75], [0.0, 8.11, 11.75], [0.0, 6.38, 13.96], [-11.08, 11.03, 13.96], [-11.08, 9.57, 16.18], [0.0, 8.11, 16.18], [0.0, 6.38, 18.39], [-11.08, 11.03, 18.39], [-11.08, 9.57, 20.61], [0.0, 8.11, 20.61], [-13.22, 6.41, 22.85], [-11.02, 11.1, 22.76], [-10.95, 9.75, 25.02], [-13.19, 8.26, 24.98], [-13.27, 6.87, 27.37], [-10.77, 11.38, 27.11], [-7.61, 11.86, 48.81], [-2.89, 9.02, 48.95], [-4.26, 4.41, 48.74], [-4.03, 1.92, 48.16], [-7.51, 8.24, 48.48], [-8.67, 6.02, 48.13], [-5.16, 12.55, 48.06], [-6.41, 4.76, 47.62], [-2.95, 4.72, 47.83], [-6.36, 11.41, 47.89], [-3.1, 11.03, 47.95], [-8.63, 3.37, 47.84], [-5.75, 9.9, 47.89], [-4.1, 7.69, 47.6], [-7.49, 1.24, 47.4], [-6.91, 11.7, 46.35], [-6.19, 6.88, 46.65], [-3.52, 5.0, 46.3], [-5.51, 2.62, 46.38], [-2.87, 0.92, 46.32], [-8.42, 8.94, 46.11], [-4.97, 0.02, 45.31], [-8.32, 6.47, 45.33], [-3.66, 10.7, 45.35], [-7.18, 4.26, 45.12], [-6.16, 9.43, 45.12], [-6.21, 2.97, 44.93], [-2.85, 9.34, 44.96], [-2.84, 3.02, 44.86], [-3.88, 8.08, 44.91], [-7.02, 1.62, 44.54], [-4.97, 5.95, 44.56], [-8.31, 12.25, 44.51], [-5.18, 3.41, 43.74], [-6.2, 11.41, 43.6], [-8.79, 9.63, 43.51], [-6.93, 7.25, 43.42], [-2.88, 5.46, 43.33], [-3.9, 0.7, 43.19], [-4.09, 10.96, 42.37], [-7.41, 4.56, 42.39], [-8.77, 2.53, 42.36], [-5.17, 8.77, 42.09], [-6.2, 1.09, 42.03], [-2.87, 1.13, 42.0], [-6.19, 7.51, 42.0], [-2.88, 7.55, 41.96], [-8.49, 12.63, 41.9], [-5.45, 6.11, 41.64], [-4.09, 4.07, 41.61], [-7.41, 10.44, 41.62], [-7.22, 7.94, 40.8], [-6.2, 3.18, 40.66], [-3.61, 1.39, 40.57], [-5.47, 11.77, 40.48], [-2.87, 9.99, 40.39], [-8.5, 5.23, 40.25], [-4.99, 9.09, 39.45], [-8.31, 2.72, 39.43], [-3.63, 7.05, 39.42], [-7.24, 0.53, 39.15], [-6.19, 5.62, 39.09], [-6.21, 12.04, 39.05], [-2.88, 5.65, 39.06], [-2.88, 12.07, 39.02], [-3.91, 4.39, 38.96], [-6.95, 10.64, 38.69], [-4.99, 2.21, 38.68], [-8.31, 8.6, 38.66], [-5.18, 12.47, 37.86], [-6.2, 7.7, 37.72], [-8.79, 5.92, 37.63], [-6.93, 3.54, 37.54], [-2.88, 1.75, 37.45], [-3.9, 9.75, 37.31], [-4.09, 7.25, 36.49], [-7.41, 0.86, 36.51], [-8.77, 11.58, 36.48], [-5.17, 5.06, 36.21], [-6.2, 10.15, 36.15], [-2.87, 10.18, 36.12], [-6.19, 3.8, 36.11], [-2.88, 3.84, 36.08], [-8.49, 8.92, 36.02], [-5.45, 2.4, 35.76], [-4.09, 0.37, 35.72], [-7.41, 6.74, 35.74], [-7.22, 4.23, 34.92], [-6.2, 12.23, 34.78], [-3.61, 10.45, 34.69], [-5.47, 8.06, 34.6], [-2.89, 6.2, 34.61], [-8.5, 1.58, 34.32], [-5.02, 5.4, 33.63], [-8.32, 11.77, 33.56], [-3.76, 3.29, 33.5], [-7.24, 9.61, 33.27], [-6.17, 1.94, 33.2], [-6.23, 8.34, 33.19], [-2.92, 1.97, 33.07], [-2.91, 8.32, 33.14], [-3.88, 0.65, 32.93], [-7.0, 6.93, 32.93], [-5.03, 11.22, 32.74], [-8.34, 4.91, 32.81], [-5.19, 8.72, 31.99], [-6.2, 4.05, 31.7], [-8.88, 2.29, 31.68], [-6.95, 12.74, 31.77], [-2.85, 10.81, 31.48], [-3.76, 5.99, 31.73], [-4.17, 3.72, 30.54], [-7.45, 9.94, 30.54], [-8.76, 7.87, 30.89], [-5.35, 1.55, 30.25], [-6.31, 6.6, 30.4], [-2.91, 6.49, 30.41], [-6.3, 0.21, 30.27], [-3.08, 0.11, 30.38], [-8.55, 5.23, 30.22], [-5.38, 11.65, 30.06], [-4.23, 9.33, 29.63], [-7.42, 3.04, 29.86], [-7.6, 0.51, 29.28], [-6.31, 8.49, 29.19], [-4.04, 6.6, 29.26], [-0.96, 11.86, 48.81], [-9.54, 9.02, 48.95], [-10.91, 4.41, 48.74], [-10.68, 1.92, 48.16], [-0.86, 8.24, 48.48], [-2.02, 6.02, 48.13], [-11.81, 12.55, 48.06], [-13.06, 4.76, 47.62], [-9.6, 4.72, 47.83], [-13.0, 11.41, 47.89], [-9.75, 11.03, 47.95], [-1.98, 3.37, 47.84], [-12.4, 9.9, 47.89], [-10.75, 7.69, 47.6], [-0.84, 1.24, 47.4], [-0.26, 11.7, 46.35], [-12.84, 6.88, 46.65], [-10.16, 5.0, 46.3], [-12.16, 2.62, 46.38], [-9.51, 0.92, 46.32], [-1.78, 8.94, 46.11], [-11.62, 0.02, 45.31], [-1.68, 6.47, 45.33], [-10.31, 10.7, 45.35], [-0.54, 4.26, 45.12], [-12.81, 9.43, 45.12], [-12.85, 2.97, 44.93], [-9.5, 9.34, 44.96], [-9.49, 3.02, 44.86], [-10.53, 8.08, 44.91], [-0.37, 1.62, 44.54], [-11.61, 5.95, 44.56], [-1.67, 12.25, 44.51], [-11.82, 3.41, 43.74], [-12.84, 11.41, 43.6], [-2.14, 9.63, 43.51], [-0.29, 7.25, 43.42], [-9.52, 5.46, 43.33], [-10.55, 0.7, 43.19], [-10.73, 10.96, 42.37], [-0.77, 4.56, 42.39], [-2.13, 2.53, 42.36], [-11.81, 8.77, 42.09], [-12.85, 1.09, 42.03], [-9.52, 1.13, 42.0], [-12.84, 7.51, 42.0], [-9.52, 7.55, 41.96], [-1.84, 12.63, 41.9], [-12.09, 6.11, 41.64], [-10.74, 4.07, 41.61], [-0.77, 10.44, 41.62], [-0.57, 7.94, 40.8], [-12.85, 3.18, 40.66], [-10.26, 1.39, 40.57], [-12.11, 11.77, 40.48], [-9.52, 9.99, 40.39], [-1.85, 5.23, 40.25], [-11.63, 9.09, 39.45], [-1.66, 2.72, 39.43], [-10.28, 7.05, 39.42], [-0.59, 0.53, 39.15], [-12.84, 5.62, 39.09], [-12.85, 12.04, 39.05], [-9.53, 5.65, 39.06], [-9.52, 12.07, 39.02], [-10.55, 4.39, 38.96], [-0.3, 10.64, 38.69], [-11.63, 2.21, 38.68], [-1.66, 8.6, 38.66], [-11.82, 12.47, 37.86], [-12.84, 7.7, 37.72], [-2.14, 5.92, 37.63], [-0.29, 3.54, 37.54], [-9.52, 1.75, 37.45], [-10.55, 9.75, 37.31], [-10.73, 7.25, 36.49], [-0.77, 0.86, 36.51], [-2.13, 11.58, 36.48], [-11.81, 5.06, 36.21], [-12.85, 10.15, 36.15], [-9.52, 10.18, 36.12], [-12.84, 3.8, 36.11], [-9.52, 3.84, 36.08], [-1.84, 8.92, 36.02], [-12.09, 2.4, 35.76], [-10.74, 0.37, 35.72], [-0.77, 6.74, 35.74], [-0.57, 4.23, 34.92], [-12.85, 12.23, 34.78], [-10.26, 10.45, 34.69], [-12.11, 8.06, 34.6], [-9.55, 6.22, 34.56], [-1.86, 1.59, 34.25], [-11.67, 5.41, 33.64], [-1.7, 11.77, 33.55], [-10.39, 3.31, 33.49], [-0.59, 9.63, 33.28], [-12.82, 1.95, 33.23], [-12.91, 8.34, 33.2], [-9.56, 1.95, 33.14], [-9.54, 8.37, 33.17], [-10.52, 0.64, 33.01], [-0.42, 6.95, 32.95], [-11.72, 11.21, 32.79], [-1.73, 4.87, 32.83], [-11.91, 8.66, 31.94], [-12.85, 4.08, 31.73], [-2.29, 2.36, 31.59], [-0.37, 0.07, 31.84], [-9.58, 10.76, 31.51], [-10.54, 6.02, 31.58], [-10.77, 3.64, 30.7], [-0.87, 9.87, 30.39], [-2.24, 7.93, 30.7], [-11.91, 1.49, 30.42], [-12.89, 6.53, 30.58], [-9.52, 6.54, 30.4], [-12.94, 0.21, 30.4], [-9.78, 0.07, 30.44], [-1.81, 5.29, 30.26], [-12.15, 11.56, 30.2], [-10.87, 9.3, 29.68], [-0.69, 3.1, 29.78], [-0.79, 0.56, 29.27], [-13.0, 8.26, 28.98], [-10.35, 6.93, 29.07]], "largest_force_eV_per_A": 0.058}, "notes_on_the_results": {"warnings": ["Sr₃SiO₅'s bare levels, and so the dipole, are those of its partly filled plane, and may be far from a real surface's. So may the line-up, where the crystals hardly bond.", "Alone, the slab of Sr₃SiO₅ has rearranged, moving an atom of O by 1.2 Å. Its bare levels are that slab's, and the work is measured against it."]}, "run_times": ["structure search with the learned potential PET-MAD and D3 (372 atoms): 1,430 s on 16 vCPUs (AMD EPYC).", "r²SCAN+rVV10 potentials and edges of a bulk crystal in our DFT code, 2 runs (4 to 36 atoms): 5 to 10 s each on 16 vCPUs (AMD EPYC).", "HSE06 band edges of a bulk crystal in our DFT code (4 atoms): 8 s on 16 vCPUs (AMD EPYC).", "HSE06 band edges of a bulk crystal in our DFT code (36 atoms): 8 s on 60 vCPUs (AMD EPYC).", "r²SCAN+rVV10 relaxation of a slab in our DFT code, 3 runs (372 atoms): 919 to 1,523 s each on 60 vCPUs (AMD EPYC).", "r²SCAN+rVV10 single point of a slab in our DFT code, 3 runs (372 atoms): 458 to 649 s each on 60 vCPUs (AMD EPYC).", "r²SCAN+rVV10 relaxation of a slab in our DFT code, 4 runs (120 to 252 atoms): 177 to 594 s each on 16 vCPUs (AMD EPYC, Intel Xeon).", "r²SCAN+rVV10 single point of a slab in our DFT code, 4 runs (120 to 252 atoms): 187 to 744 s each on 16 vCPUs (AMD EPYC, Intel Xeon)."]}